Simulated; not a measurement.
{"formula": "SrLa4", "space_group": "I4/mmm", "property": "magnetic ground state among collinear orders", "method": {"name": "r²SCAN", "program": "dft", "known_error": "On metals with no moment on V to Ni or in an f shell in our tests, it told rightly whether a magnet has a net moment or is an antiferromagnet in 4 of 7, gave moments to 7 of 18 that have no magnetic order, and made weak magnets' moments several times too large. Its competing phases and elements may have used any of our builds. Put on one zero, their energies agreed within 0.13 meV per atom in nine of ten, but about one magnetic run in fifty ended in another state."}, "notes": ["The moments are spins alone, and a site's is that within a sphere whose radius is about 0.4 of its atom's shortest bond.", "A label such as La2 counts that element's sites, in the structure's order.", "r²SCAN can give a metal moments that are too large, or that the real one lacks, and can choose the wrong order."], "caution": "Some of these results are doubtful; see the notes after them.", "values": {"magnetic_order": "antiferromagnetic", "kind_of_order_is_decided_in_this_method": true, "net_moment_μB_per_formula_unit": 0.0, "site_moments_μB": {"La2": [0.08, -0.08]}}, "structure": {"cell": {"a": 3.862, "c": 28.096}, "sites": [["Sr", "2a", 0, 0, 0], ["La", "4e", 0, 0, 0.2026], ["La", "4e", 0, 0, 0.3887]], "relaxed_in": "r²SCAN", "starting_structure": "a guess, made by putting other elements into another crystal's structure, and relaxing or resizing it with learned potentials"}, "ground_state": {"method": "r²SCAN", "program": "dft", "energy_above_hull_meV_per_atom": 29}, "notes_on_the_results": {"notes": ["By their coarse meshes of k-points, the list's energies can be several meV off.", "Spins are opposed in half of the La2–La2 pairs at 3.86 Å and in all at 5.46 Å.", "This is the lowest state found from ten collinear starts. The list's distances and energies, per magnetic atom, are from rougher runs with fewer k-points, on the structure relaxed from parallel spins. With the two compared states relaxed and with the full k-points, this state lies 18.8 meV per magnetic atom below parallel spins. The list leaves out further states, from +69 up. The atoms that count as magnetic here are half of the La.", "In its magnetic order, a distortion strains the crystal by up to 0.6% and shifts atoms by up to 0.01 Å, which is averaged out in the structure that is given."]}}